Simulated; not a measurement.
{"material": "R-3 ZnGeO₃(0001) on R-3m Bi₂Te₃(0001)", "family": "junctions of semiconductors and insulators", "design": {"substrate": "Bi2Te3", "film": "ZnGeO3", "fit": 1}, "method": "One abrupt interface between two stoichiometric slabs in vacuum, at 0 K, with the film strained to the substrate. Indices are on the axes of each space group's standard setting. Each crystal was relaxed beforehand in r²SCAN+rVV10 in VASP. The learned potential PET-MAD ranked its faces and endings, and with D3 chose the arrangement, and but for magnetic metals and some other magnets set the film's thinning and inner displacements and each slab's far face, which DFT holds as they are. r²SCAN+rVV10 in our DFT code (PAW, 480 eV, dipole correction) relaxed up to 6 Å on each side of the interface, and the same atoms of each slab alone, for up to three pairs of endings. The values are those of the pair with the highest work of separation less the cost of its two cuts, which is the potential's less what the bare slabs gain in DFT. Band edges are those of the unstrained bulk crystals in HSE06, plus any spin–orbit shift, lined up by the atoms' potentials in each slab's middle, and followed to the interface along any field there. The spin–orbit shifts of Bi₂Te₃ are HSE06's own, on that build. They're how far the whole zone's edges move, against the mean potential, when the coupling is turned on. The spin–orbit shifts of ZnGeO₃ are from r²SCAN in VASP.", "check_against_measurements": {"summary": "The valence offsets were compared with published measurements on 103 pairs, whatever face was measured, and the conduction offsets on 40, many of them derived from measured gaps. They were 0.91 and 0.93 eV off (root mean square). Half of the valence offsets were within 0.38 eV, but 19 missed by over 1 eV, and the worst by 3.9 eV. Sorted afterwards, those with a face that is said to be made neutral by a partly filled plane, or with a warning of a field, did no better than predicting no change, and those with a gap of over 6 eV were about 1.2 eV off. The work and the dipole are unchecked. About a fifth of the library was added after this comparison: most of its magnets, ordered alloys and semimetals, every crystal of over 24 atoms, and those with Pr, Nd or a noble gas.", "properties": {"valence offset": {"bar": "missed, with a mean error in a change of 0.92 eV, against a bar of 0.35 and 1.76 for predicting no change", "least_change_taken_as_resolved": "0.95 eV"}, "conduction offset": {"bar": "missed, with a mean error in a change of 0.70 eV, against a bar of 0.35 and 1.42 for predicting no change", "least_change_taken_as_resolved": "0.95 eV"}}}, "known_limit": "Our DFT code often warns that a k-mesh, which is shifted off Γ, lacks the crystal's symmetry. For 107 bulk crystals with that warning, the HSE06 gaps were within 0.1 eV of VASP's. Its effect on the slabs is untested.", "warnings": ["Nothing tests how far the two crystals would react in time, or whether this interface could be grown. Other faces, endings or oxygen contents can give very different values."], "caution": "Some of these results are doubtful; see the notes after them.", "substrate": {"formula": "Bi2Te3", "space_group": "R-3m", "lattice_lengths_A": [4.393, 4.393, 31.582], "face": "(0001)", "cells_in_the_ending": 1, "outer_planes_before_relaxing": "Te, Bi at 1.7 Å", "on_the_relaxed_bare_face": "each element's outermost atom lies at a depth of 0.0 Å for Te and 1.7 Å for Bi", "hse06_gap_eV": 0.08, "r2scan_rvv10_gap_without_spin_orbit_coupling_eV": 0.72, "spin_orbit_coupling_included": true, "bare_ionisation_energy_eV": 5.3, "bare_electron_affinity_eV": 5.21}, "film": {"formula": "ZnGeO3", "space_group": "R-3", "lattice_lengths_A": [4.965, 4.965, 13.788], "face": "(0001)", "cells_in_the_ending": 1, "outer_planes_before_relaxing": "Zn, O₃ at 0.8 Å, Ge₂ at 1.8 Å, O₃ at 2.9 Å", "on_the_relaxed_bare_face": "each element's outermost atom lies at a depth of 0.0 Å for Zn, 0.2 Å for O and 1.2 Å for Ge", "note": "The lattice lengths are the unstrained crystal's, and the bare levels the strained film's.", "hse06_gap_eV": 4.44, "r2scan_rvv10_gap_without_spin_orbit_coupling_eV": 3.2, "spin_orbit_coupling_included": true, "bare_ionisation_energy_eV": 7.89, "bare_electron_affinity_eV": 3.44}, "fit": "3 cells of ZnGeO₃(0001) on 4 of Bi₂Te₃(0001), with [01-10] along [1-210], in 66.9 Å² and 180 atoms; the film is strained by +2.2% and +2.2% in the plane and −1.4% along its normal", "values": {"valence_offset_eV": -2.02, "conduction_offset_eV": 2.34, "work_of_separation_J_per_m2": 0.4, "shortest_distance_across_A": 2.93, "interface_dipole_eV": 0.57, "alignment": "straddling (type I), with the lower conduction edge in Bi₂Te₃ and the higher valence edge in Bi₂Te₃"}, "standard_errors": {}, "definitions": {"valence_offset_eV": "The film's valence edge less the substrate's.", "conduction_offset_eV": "The film's conduction edge less the substrate's.", "work_of_separation_J_per_m2": "The energy to part the interface into two relaxed slabs, with the film still strained.", "shortest_distance_across_A": "The shortest distance between an atom of the substrate and one of the film.", "interface_dipole_eV": "How far joining raises the film's levels against the substrate's, from where a common vacuum level puts them."}, "search": ["the learned potential PET-MAD, with D3's dispersion, relaxed 32 placings, and has a work of separation of 0.38 J/m² for this one", "Bi₂Te₃ ends, before relaxing and in one cell of its face, in Te, Bi at 1.7 Å", "ZnGeO₃ ends, before relaxing and in one cell of its face, in Zn, O₃ at 0.8 Å, Ge₂ at 1.8 Å, O₃ at 2.9 Å"], "other_endings": [], "bonding": "shortest distance across 2.93 Å (Zn–Te, the film's atom first); contacts within 1.17 times their covalent radii and 0.7 Å of both atoms' shortest: Zn–Te 3.0 per nm² at 2.93–2.95 Å", "structure": {"cell_A": [[8.786, 0.0, 0.0], [-4.393, 7.609, 0.0], [0.0, 0.0, 61.44]], "symbols": "Te Bi Te Bi Te Te Bi Te Bi Te Te Bi Te Bi Te Te Bi Te Bi Te Te Bi Te Bi Te Te Bi Te Bi Te Te Bi Te Bi Te Te Bi Te Bi Te Te Bi Te Bi Te Te Bi Te Bi Te Te Bi Te Bi Te Te Bi Te Bi Te Zn O O O Ge Ge O O O Zn Zn O O O Ge Ge O O O Zn Zn O O O Ge Ge O O O Zn Zn O O O Ge Ge O O O Zn Zn O O O Ge Ge O O O Zn Zn O O O Ge Ge O O O Zn Zn O O O Ge Ge O O O Zn Zn O O O Ge Ge O O O Zn Zn O O O Ge Ge O O O Zn Zn O O O Ge Ge O O O Zn Zn O O O Ge Ge O O O Zn Zn O O O Ge Ge O O O Zn", "substrate_atoms": 60, "positions_from_the_learned_potential_A": [[0.01, 0.0, 6.93], [2.2, 1.27, 8.64], [0.0, 2.54, 10.7], [0.0, 0.0, 12.74], [2.2, 1.27, 14.46], [0.0, 2.54, 17.47], [2.2, 3.8, 19.19], [2.2, 1.27, 21.23], [0.0, 2.54, 23.26], [2.2, 3.8, 24.98], [2.2, 1.27, 28.0], [-0.0, 2.54, 29.71], [-0.01, 0.02, 31.75], [2.18, 1.25, 33.76], [0.07, 2.49, 35.48], [-2.19, 3.81, 6.93], [0.01, 5.08, 8.64], [-2.19, 6.34, 10.7], [-2.2, 3.8, 12.74], [-0.0, 5.07, 14.46], [-2.2, 6.34, 17.47], [-0.0, 7.61, 19.19], [-0.0, 5.07, 21.23], [-2.2, 6.34, 23.26], [-0.0, 7.61, 24.98], [0.0, 5.07, 28.0], [-2.2, 6.34, 29.71], [6.55, 3.81, 31.77], [-0.02, 5.11, 33.82], [-2.2, 6.36, 35.51], [4.4, 0.0, 6.93], [6.6, 1.27, 8.64], [4.4, 2.54, 10.7], [4.39, 0.0, 12.74], [6.59, 1.27, 14.46], [4.39, 2.54, 17.47], [6.59, 3.8, 19.19], [6.59, 1.27, 21.23], [4.39, 2.54, 23.26], [6.59, 3.8, 24.98], [6.59, 1.27, 28.0], [4.39, 2.54, 29.71], [0.04, 7.58, 31.76], [6.56, 1.26, 33.86], [4.37, 2.56, 35.51], [2.2, 3.81, 6.93], [4.4, 5.08, 8.64], [2.2, 6.34, 10.7], [2.2, 3.8, 12.74], [4.39, 5.07, 14.46], [2.2, 6.34, 17.47], [4.39, 7.61, 19.19], [4.39, 5.07, 21.23], [2.2, 6.34, 23.26], [4.39, 7.61, 24.98], [4.39, 5.07, 28.0], [2.2, 6.34, 29.71], [2.19, 3.81, 31.74], [4.44, 5.05, 33.79], [2.14, 6.35, 35.51], [0.91, 6.75, 54.51], [5.28, 1.02, 54.28], [2.55, 0.75, 54.28], [3.68, 3.25, 54.28], [6.77, 1.68, 53.35], [3.84, 1.67, 53.19], [5.35, 2.35, 52.2], [-0.72, 2.56, 52.2], [6.89, 0.11, 52.2], [0.91, 6.75, 51.43], [6.77, 1.67, 50.47], [2.31, 1.01, 49.74], [4.03, 3.33, 49.74], [5.18, 0.68, 49.74], [3.84, 1.67, 48.84], [0.91, 6.75, 48.54], [2.44, 2.34, 47.65], [5.11, 2.55, 47.65], [3.97, 0.13, 47.65], [6.77, 1.67, 46.92], [3.84, 1.67, 45.93], [8.16, 1.01, 45.21], [5.5, 0.79, 45.2], [6.64, 3.21, 45.21], [5.3, 4.21, 44.31], [6.77, 1.67, 44.01], [-0.49, 2.34, 43.12], [6.58, 0.02, 43.12], [5.43, 2.67, 43.12], [3.85, 1.67, 42.39], [0.91, 6.73, 41.41], [5.25, 1.0, 40.67], [2.55, 0.78, 40.64], [3.71, 3.24, 40.64], [6.77, 1.67, 39.72], [3.84, 1.66, 39.51], [5.34, 2.33, 38.61], [-0.74, 2.59, 38.63], [6.92, 0.11, 38.61], [5.29, 4.2, 38.3], [5.3, 4.21, 54.51], [-3.51, 6.09, 54.28], [2.55, 5.83, 54.28], [8.08, 0.71, 54.28], [-2.02, 6.75, 53.35], [3.84, 6.75, 53.19], [-3.43, 7.43, 52.2], [3.67, 0.02, 52.2], [-1.9, 5.18, 52.2], [5.3, 4.21, 51.43], [-2.02, 6.75, 50.47], [2.31, 6.09, 49.74], [-0.36, 0.79, 49.74], [5.18, 5.75, 49.74], [3.84, 6.75, 48.84], [5.3, 4.21, 48.54], [2.44, 7.41, 47.65], [0.72, 0.02, 47.65], [3.97, 5.21, 47.65], [-2.02, 6.75, 46.92], [3.84, 6.75, 45.93], [-0.62, 6.09, 45.21], [-3.29, 5.87, 45.2], [2.25, 0.68, 45.21], [0.91, 1.67, 44.31], [-2.02, 6.75, 44.01], [-0.49, 7.41, 43.12], [-2.21, 5.09, 43.12], [1.04, 0.13, 43.12], [3.84, 6.75, 42.39], [5.29, 4.21, 41.43], [5.26, 6.07, 40.63], [2.55, 5.85, 40.64], [8.11, 0.69, 40.68], [-2.02, 6.75, 39.66], [3.84, 6.75, 39.52], [-3.46, 7.41, 38.56], [3.68, 0.05, 38.55], [-1.87, 5.16, 38.58], [0.9, 1.69, 38.19], [0.91, 1.67, 54.51], [0.89, 3.56, 54.28], [-1.84, 3.29, 54.28], [-0.71, 5.78, 54.28], [2.37, 4.21, 53.35], [-0.55, 4.21, 53.19], [0.96, 4.89, 52.2], [3.67, 5.1, 52.2], [2.49, 2.65, 52.2], [0.91, 1.67, 51.43], [2.37, 4.21, 50.47], [6.7, 3.55, 49.74], [-0.36, 5.87, 49.74], [0.78, 3.21, 49.74], [-0.55, 4.21, 48.84], [0.91, 1.67, 48.54], [-1.95, 4.87, 47.65], [0.72, 5.09, 47.65], [-0.43, 2.67, 47.65], [2.38, 4.21, 46.92], [-0.55, 4.21, 45.93], [3.77, 3.55, 45.21], [1.1, 3.33, 45.2], [2.25, 5.75, 45.21], [0.91, 6.75, 44.31], [2.38, 4.21, 44.01], [3.91, 4.87, 43.12], [2.18, 2.55, 43.12], [1.04, 5.21, 43.12], [-0.56, 4.21, 42.4], [0.92, 1.67, 41.41], [0.86, 3.54, 40.66], [-1.85, 3.33, 40.69], [-0.68, 5.78, 40.64], [2.37, 4.2, 39.67], [-0.56, 4.21, 39.53], [0.92, 4.85, 38.57], [3.66, 5.14, 38.55], [2.53, 2.62, 38.57], [0.93, 6.73, 38.2]], "relaxed_positions_A": [[0.01, 0.0, 6.93], [2.2, 1.27, 8.64], [0.0, 2.54, 10.7], [0.0, 0.0, 12.74], [2.2, 1.27, 14.46], [0.0, 2.54, 17.47], [2.2, 3.8, 19.19], [2.2, 1.27, 21.23], [0.0, 2.54, 23.26], [2.2, 3.8, 24.98], [2.2, 1.27, 28.0], [0.0, 2.54, 29.71], [-0.01, 0.02, 31.76], [2.17, 1.26, 33.78], [0.04, 2.51, 35.51], [-2.19, 3.81, 6.93], [0.01, 5.08, 8.64], [-2.19, 6.34, 10.7], [-2.2, 3.8, 12.74], [0.0, 5.07, 14.46], [-2.2, 6.34, 17.47], [0.0, 7.61, 19.19], [0.0, 5.07, 21.23], [-2.2, 6.34, 23.26], [0.0, 7.61, 24.98], [0.0, 5.07, 28.0], [-2.2, 6.34, 29.71], [6.55, 3.81, 31.78], [-0.01, 5.12, 33.82], [-2.21, 6.35, 35.52], [4.4, 0.0, 6.93], [6.6, 1.27, 8.64], [4.4, 2.54, 10.7], [4.39, 0.0, 12.74], [6.59, 1.27, 14.46], [4.39, 2.54, 17.47], [6.59, 3.8, 19.19], [6.59, 1.27, 21.23], [4.39, 2.54, 23.26], [6.59, 3.8, 24.98], [6.59, 1.27, 28.0], [4.39, 2.54, 29.71], [0.02, 7.59, 31.77], [6.56, 1.25, 33.86], [4.38, 2.56, 35.52], [2.2, 3.81, 6.93], [4.4, 5.08, 8.64], [2.2, 6.34, 10.7], [2.2, 3.8, 12.74], [4.39, 5.07, 14.46], [2.2, 6.34, 17.47], [4.39, 7.61, 19.19], [4.39, 5.07, 21.23], [2.2, 6.34, 23.26], [4.39, 7.61, 24.98], [4.39, 5.07, 28.0], [2.2, 6.34, 29.71], [2.19, 3.81, 31.75], [4.45, 5.04, 33.78], [2.14, 6.35, 35.54], [0.91, 6.74, 54.5], [5.28, 1.02, 54.27], [2.55, 0.75, 54.27], [3.68, 3.24, 54.27], [6.77, 1.67, 53.34], [3.84, 1.67, 53.18], [5.35, 2.35, 52.19], [-0.72, 2.56, 52.19], [6.88, 0.11, 52.2], [0.91, 6.74, 51.42], [6.77, 1.67, 50.47], [2.31, 1.01, 49.73], [4.03, 3.33, 49.73], [5.18, 0.67, 49.73], [3.84, 1.67, 48.83], [0.91, 6.74, 48.53], [2.44, 2.33, 47.64], [5.11, 2.55, 47.64], [3.97, 0.13, 47.64], [6.77, 1.67, 46.91], [3.84, 1.67, 45.92], [8.16, 1.01, 45.2], [5.5, 0.79, 45.2], [6.64, 3.21, 45.2], [5.3, 4.21, 44.3], [6.77, 1.67, 44.0], [-0.49, 2.33, 43.11], [6.57, 0.01, 43.11], [5.43, 2.67, 43.11], [3.84, 1.67, 42.39], [0.91, 6.73, 41.4], [5.24, 1.0, 40.67], [2.55, 0.78, 40.64], [3.71, 3.24, 40.64], [6.77, 1.67, 39.71], [3.84, 1.67, 39.51], [5.34, 2.32, 38.6], [-0.74, 2.59, 38.63], [6.92, 0.11, 38.6], [5.29, 4.2, 38.3], [5.3, 4.21, 54.5], [-3.51, 6.09, 54.27], [2.55, 5.82, 54.27], [8.08, 0.71, 54.27], [-2.02, 6.74, 53.34], [3.84, 6.74, 53.18], [-3.43, 7.42, 52.19], [3.67, 0.02, 52.19], [-1.9, 5.18, 52.2], [5.3, 4.21, 51.42], [-2.02, 6.74, 50.47], [2.31, 6.08, 49.73], [-0.36, 0.79, 49.73], [5.18, 5.75, 49.73], [3.84, 6.74, 48.83], [5.3, 4.21, 48.53], [2.44, 7.41, 47.64], [0.72, 0.01, 47.64], [3.97, 5.2, 47.64], [-2.02, 6.74, 46.91], [3.84, 6.74, 45.92], [-0.62, 6.08, 45.2], [-3.29, 5.86, 45.2], [2.25, 0.67, 45.2], [0.91, 1.67, 44.3], [-2.02, 6.74, 44.0], [-0.49, 7.41, 43.11], [-2.21, 5.09, 43.11], [1.04, 0.13, 43.11], [3.84, 6.75, 42.39], [5.29, 4.21, 41.41], [5.26, 6.07, 40.63], [2.56, 5.85, 40.64], [8.11, 0.69, 40.68], [-2.01, 6.75, 39.66], [3.84, 6.75, 39.51], [-3.46, 7.41, 38.56], [3.68, 0.05, 38.56], [-1.87, 5.16, 38.57], [0.9, 1.68, 38.19], [0.91, 1.67, 54.5], [0.88, 3.55, 54.27], [-1.84, 3.29, 54.27], [-0.71, 5.78, 54.27], [2.37, 4.21, 53.34], [-0.55, 4.21, 53.18], [0.96, 4.89, 52.19], [3.67, 5.09, 52.19], [2.49, 2.64, 52.2], [0.91, 1.67, 51.42], [2.37, 4.21, 50.47], [6.7, 3.55, 49.73], [-0.36, 5.86, 49.73], [0.78, 3.21, 49.73], [-0.55, 4.21, 48.83], [0.91, 1.67, 48.53], [-1.95, 4.87, 47.64], [0.72, 5.09, 47.64], [-0.43, 2.67, 47.64], [2.37, 4.21, 46.91], [-0.55, 4.21, 45.92], [3.77, 3.55, 45.2], [1.1, 3.33, 45.2], [2.25, 5.75, 45.2], [0.91, 6.74, 44.3], [2.37, 4.21, 44.0], [3.9, 4.87, 43.11], [2.18, 2.55, 43.11], [1.04, 5.2, 43.11], [-0.56, 4.2, 42.4], [0.92, 1.67, 41.4], [0.87, 3.54, 40.66], [-1.85, 3.33, 40.68], [-0.68, 5.77, 40.64], [2.37, 4.21, 39.66], [-0.55, 4.21, 39.53], [0.93, 4.85, 38.57], [3.66, 5.14, 38.55], [2.53, 2.63, 38.56], [0.93, 6.74, 38.19]], "largest_force_eV_per_A": 0.018}, "notes_on_the_results": {"warnings": ["Spin–orbit coupling may close or invert Bi₂Te₃'s gap, so its edges may be out by a few tenths of an eV.", "The comparison with measurements had no search of the whole zone, and took every spin–orbit shift from r²SCAN, so it doesn't test how the edges of Bi₂Te₃ are found here."]}, "run_times": ["structure search with the learned potential PET-MAD and D3 (180 atoms): 569 s on 16 vCPUs (AMD EPYC).", "r²SCAN+rVV10 potentials and edges of a bulk crystal in our DFT code, 2 runs (5 to 10 atoms): 5 to 7 s each on 16 vCPUs (AMD EPYC).", "HSE06 band edges of a bulk crystal in our DFT code, 2 runs (5 to 10 atoms): 10 to 26 s each on 16 vCPUs (AMD EPYC, Intel Xeon).", "r²SCAN+rVV10 relaxation of a slab in our DFT code, 3 runs (60 to 180 atoms): 41 to 534 s each on 16 vCPUs (Intel Xeon).", "r²SCAN+rVV10 single point of a slab in our DFT code (180 atoms): 689 s on 60 vCPUs (Intel Xeon).", "r²SCAN+rVV10 single point of a slab in our DFT code, 2 runs (60 to 120 atoms): 53 to 263 s each on 16 vCPUs (AMD EPYC, Intel Xeon).", "HSE06 band edges of Bi₂Te₃, at listed points and over the zone, in our DFT code (5 atoms): 14 s on 16 vCPUs (AMD EPYC).", "HSE06 band edges of Bi₂Te₃ over the zone, without and with spin–orbit coupling, each started from r²SCAN, in our DFT code (5 atoms): 174 s on 16 vCPUs (Intel Xeon).", "HSE06 band edges of ZnGeO₃, at listed points and over the zone, in our DFT code (10 atoms): 15 s on 16 vCPUs (AMD EPYC)."]}